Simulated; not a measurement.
{"property": "ideal shear strength", "host": "Si", "host_structure": "hexagonal-diamond", "load": "shear on (0 0 0 1) along [1 -1 0 0]", "series": ["Ideal strengths of hexagonal-diamond Si", "The ideal strength of hexagonal-diamond crystals in shear on (0 0 0 1) along [1 -1 0 0]"], "definition": "The crystal's (0 0 0 1) planes, whose normal is z, are sheared evenly towards [1 -1 0 0], which is x, with its atoms and the other five stresses relaxed. The ideal strength is the first peak of the true stress against the engineering strain, along a path that keeps the cell's periodicity and the symmetry that the load leaves. It is an upper bound for a crystal with no defects, and real ones usually fail far below it.", "method": "r²SCAN, PBEsol and RPBE each relaxed the crystal and followed its own path, in VASP 6.6.1 (a patched build), in a cell of 4 atoms with 1,536 k-points and Gaussian smearing of 0.1 eV. All values are from plane waves to 600 eV and the PAW dataset Si. Stresses were corrected for the basis's Pulay stress. An optimiser of ours relaxed whatever the load's symmetry leaves free, until what was left should change the stress by about 1% or 0.02 GPa, though a point, even the peak, can be some 6% high where the crystal is about to give way. The highest point was then nudged, within that symmetry, and relaxed again more tightly. A fall of under 2% or 0.03 GPa isn't counted as a peak. The peak is the highest calculated point, so its strain can be off by half a step, and its stress can be about 2% low. HSE06 is a single point at r²SCAN's peak, on 81 k-points. Its stress is the slope of its energy along that path, with r²SCAN's change to the finer mesh added, so it only estimates its own peak. The runs had no spin, and at the highest stress a start from parallel moments found no lower state. r²SCAN's path was tested near its highest stress, and further back if it was unstable there. The test took the phonons by finite displacements (Phonopy), at the 8 wavevectors of a supercell of 32 atoms with 32 k-points, and long waves in every direction from the elastic constants under that stress. It misses instabilities at other wavevectors, and any that has healed by that strain. Wavevectors are in the conventional cell's reciprocal vectors. Gaps are those on the k-mesh. There is no spin–orbit coupling, zero-point motion or temperature.", "known_errors": "On the cases calculated so far, the main method missed its check against published measurements, most of them taken from abstracts or at second hand: a crystal's lowest limit in shear differed from the stress at an indenter's first pop-in by 38% (1.9 GPa) at the median of 22 crystals, and was the higher in 12, and the order was right in 83% of the pairs whose measurements differ by over 30%. In a sample of cases, a finer k-mesh with less smearing moved most peaks by under 1%, but several metals' by up to 7%. Where a curve pauses, the mesh can also decide whether that pause counts as the first peak, and so change the value severalfold. Single points in a second code, our DFT code, on the same structures gave most peak stresses within 2%, and all over 1 GPa within 6%. Where PBEsol's peak was estimated in the same way as HSE06's, as a test, it missed that functional's own by 1% at the median, but by over 10% in a few cases.", "peak_stress_GPa": {"r2SCAN": 10.3, "PBEsol": 7.7, "RPBE": 8.7, "HSE06": 11.0}, "agreement": "The methods span 3.3 GPa, or 35% of their mean size.", "strain_at_the_peak_percent": {"r2SCAN": 28.0, "PBEsol": 24.5, "RPBE": 24.5}, "how_the_path_ends": {"r2SCAN, PBEsol and RPBE": "The stress passes through a smooth peak."}, "earlier_instability": "In r²SCAN no tested phonon or long wave is clearly unstable at a strain of 24.5%, where the stress is 98% of its highest.", "peak_stress_over_modulus_under_this_load_r2SCAN": 0.19, "unstrained_crystal": {"space_group": "P6_3/mmc (194)", "conventional_cell_to_which_the_indices_refer": {"r2SCAN": {"a_ang": 3.829, "c_ang": 6.337, "gamma": 120.0}, "PBEsol": {"a_ang": 3.826, "c_ang": 6.327, "gamma": 120.0}, "RPBE": {"a_ang": 3.872, "c_ang": 6.395, "gamma": 120.0}}, "modulus_under_this_load_from_the_elastic_constants_r2SCAN_GPa": 54, "the_same_from_a_parabola_through_the_path's_first_three_points_r2SCAN_GPa": 54, "structure_r2SCAN": {"cell_ang": [[3.316, 1.915, 0.0], [-3.316, 1.915, 0.0], [0.0, 0.0, 6.337]], "atoms_ang": ["Si -1.105 1.915 0.010", "Si 1.105 1.915 3.178", "Si -1.105 1.915 2.379", "Si 1.105 1.915 5.547"]}}, "path_r2SCAN": {"columns": ["strain_percent", "stress_GPa", "energy_meV_per_atom", "volume_change_percent", "strain_along_z_percent", "the_Si–Si_bond_that_stretches_most_ang", "gap_eV"], "rows": ["0.0 | 0.0 | 0.0 | 0.0 | 0.0 | 2.351 | 0.62", "1.4 | 0.76 | 0.7 | 0.0 | 0.0 | 2.355 | 0.61", "3.5 | 1.89 | 4.2 | 0.0 | 0.0 | 2.362 | 0.55", "7.0 | 3.76 | 16.6 | -0.1 | 0.0 | 2.373 | 0.4", "10.5 | 5.56 | 37.2 | -0.3 | -0.1 | 2.385 | 0.15", "14.0 | 7.22 | 65.6 | -0.6 | -0.1 | 2.399 | 0.0", "17.5 | 8.62 | 101.0 | -0.9 | -0.2 | 2.411 | 0.0", "21.0 | 9.65 | 141.9 | -1.4 | -0.4 | 2.421 | 0.0", "24.5 | 10.1 | 186.4 | -2.0 | -0.8 | 2.428 | 0.0", "28.0 | 10.3 | 232.5 | -2.8 | -1.3 | 2.433 | 0.0", "31.5 | 10.2 | 278.3 | -3.6 | -1.9 | 2.438 | 0.0", "35.0 | 9.57 | 321.8 | -4.7 | -2.8 | 2.434 | 0.0"]}, "tests_of_stability_r2SCAN": {"columns": ["strain_percent", "lowest_phonon", "stiffness_of_the_softest_long_wave_GPa"], "rows": ["24.5 | 1.95 THz at q = (0, 0, 0.5) | 5.2"]}, "path_PBEsol_strain_percent_and_stress_GPa": "0.0 0.0; 1.4 0.66; 3.5 1.65; 7.0 3.27; 10.5 4.78; 14.0 6.1; 17.5 7.07; 21.0 7.56; 24.5 7.7; 28.0 7.42", "path_RPBE_strain_percent_and_stress_GPa": "0.0 0.0; 1.4 0.69; 3.5 1.73; 7.0 3.42; 10.5 5.04; 14.0 6.51; 17.5 7.67; 21.0 8.45; 24.5 8.7; 28.0 8.63; 31.5 8.24", "at_the_highest_stress_r2SCAN": {"space_group": "C2/m (12)", "stresses_xx_yy_zz_yz_xz_xy_GPa_tension_positive": [0.0, 0.0, 0.0, 0.0, 10.3, 0.0], "bonds_in_the_cell_with_their_lengths_unstrained_and_here_ang": ["1 Si–Si: 2.35 to 2.43", "2 Si–Si: 2.37 to 2.42", "2 Si–Si: 2.35 to 2.38", "2 Si–Si: 2.35 to 2.32", "1 Si–Si: 2.35 to 2.30"], "structure": {"cell_ang": [[3.227, 1.937, 0.0], [-3.227, 1.937, 0.0], [1.774, 0.0, 6.255]], "atoms_ang": ["Si -1.180 1.937 0.040", "Si 1.919 1.937 3.165", "Si -0.363 1.937 2.321", "Si 2.736 1.937 5.446"]}}, "gaps_there_on_HSE06's_mesh_eV": {"HSE06": 0.0, "r2SCAN": 0.0}, "run_times": ["r²SCAN relaxation of the crystal, in VASP (4 atoms): 160 s on 16 vCPUs (Intel Xeon).", "r²SCAN relaxations along the path, in VASP (4 atoms): 1,060 s on 16 vCPUs (Intel Xeon).", "r²SCAN single point at the peak, and a trial of moments, in VASP (4 atoms): 194 s on 16 vCPUs (Intel Xeon).", "HSE06 single point at the peak, in VASP (4 atoms): 51 s on 32 vCPUs (AMD EPYC).", "r²SCAN single point at the peak, in VASP (4 atoms): 14 s on 16 vCPUs (AMD EPYC).", "r²SCAN phonons and stiffness of the unstrained crystal, in VASP (32 atoms): 492 s on 32 vCPUs (Intel Xeon).", "r²SCAN phonons and stiffness of the strained crystal, in VASP (32 atoms): 1,351 s on 32 vCPUs (AMD EPYC).", "PBEsol relaxation of the crystal, in VASP (4 atoms): 26 s on 16 vCPUs (Intel Xeon).", "PBEsol relaxations along the path, in VASP (4 atoms): 321 s on 16 vCPUs (Intel Xeon).", "RPBE relaxation of the crystal, in VASP (4 atoms): 31 s on 16 vCPUs (AMD EPYC).", "RPBE relaxations along the path, in VASP (4 atoms): 411 s on 16 vCPUs (AMD EPYC)."]}